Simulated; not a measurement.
{"property": "how strain changes a point defect's energies", "host": "zinc-blende GaP", "formula": "GaP", "defect": "N on a site of P paired with Zn on a site of Ga", "symbol": "N_P–Zn_Ga", "method": "Plane-wave PAW DFT, in a supercell of 256 sites with one k-point away from Γ, Gaussian smearing of 0.01 eV and no symmetry, at 0 K and without vibrations, dispersion or spin–orbit coupling. Each charge starts from its own lowest site, structure and spin, which a search of many sites, rebonded shapes and random moves had found in r²SCAN and HSE06, without strain and with an older build. HSE06 relaxed the atoms to 0.005 eV/Å without strain, and to 0.01 at each strain of the series. DD-r²SCAN and r²SCAN each moved the atoms again, without strain. Each method has its own lattice and elastic constants, and its cutoff's middle is 510 eV in HSE06, 570 eV in DD-r²SCAN and 570 eV in r²SCAN. DD-r²SCAN is a dielectric-dependent global hybrid on r²SCAN, whose 10.7% of exact exchange is the inverse of r²SCAN's optical permittivity. G₀W₀ gives only the slope of the host's gap, on r²SCAN's orbitals and lattice and among 6×6×6 k-points. Each relaxed cell was searched for lower electronic states. A strained one starts from the unstrained structure and magnetic order, so another form may come lower under strain. Dipoles come from the stress less the perfect supercell's, averaged over the defect's own symmetry. Charged formation energies have Kumagai and Oba's correction, with r²SCAN's static permittivity and its slope in the strain. Their dipoles take the band edge's own slope, in place of the program's estimated offset.", "known_error": "Against measurements, and as a share of their mean size, HSE06 missed the volumes of 12 dopants in Si, Ge, GaAs and diamond by 20% on average, the pressure shifts of 16 levels in Si, Ge, GaAs and InP by 19%, and the traceless dipoles of 6 defects in Si and diamond by 26%, with every clear sign right. Most of those levels' shifts are largely the band's own. No other host was checked, and so no oxide or nitride.", "definitions": "Strain and stress are positive in tension. The conventional cell's a lies along x and its b in the plane of x and y, and tensors are listed as xx, yy, zz, yz, xz and xy. The elastic dipole is minus the formation energy's slope in the strain, with the atoms' chemical potentials fixed. The relaxation volume is that energy's slope in the pressure, where 1 Å³ is 6.24 meV/GPa. It's the crystal's change of volume at a fixed number of sites. An atom's listed neighbours are only its nearest, and may leave out bonds that are over about a tenth longer. A charged defect's values depend on where its electrons go, and have the Fermi level tied to the valence band's top unless they name the conduction band. Where a strain splits either edge, dipoles and slopes take its mean, while the series takes the highest valence state and the lowest conduction one. Under biaxial strain the crystal is a film on the named plane with a free face, and under uniaxial stress a bar along the named direction with free sides, both by linear elasticity. Slopes are for the printed orientation under each equivalent plane or direction. The series takes at each sign the one that lowers the energy most, as if the defect could turn.", "notes": [], "host_crystal": {"space_group": "F-43m", "a_b_c_Å": {"HSE06": [5.465, 5.465, 5.465], "DD-r²SCAN": [5.444, 5.444, 5.444], "r²SCAN": [5.452, 5.452, 5.452]}, "volume_per_atom_Å3": {"HSE06": 20.4, "DD-r²SCAN": 20.17, "r²SCAN": 20.26}, "bulk_modulus_GPa": {"HSE06": 88, "DD-r²SCAN": 91, "r²SCAN": 88}, "elastic_constants_in_HSE06_GPa": {"C11": 142, "C12": 61, "C44": 72}, "band_gap_eV": {"HSE06": 2.27, "DD-r²SCAN": 2.35, "r²SCAN": 1.85}, "gap_under_pressure_meV_per_GPa": {"HSE06": -19.7, "DD-r²SCAN": -18.0, "r²SCAN": -19.1, "G₀W₀": -13.3}, "dipole_to_add_per_unit_charge_for_the_conduction_band_in_HSE06_eV": [-1.7, -1.7, -1.7, 0.0, 0.0, 0.0]}, "states": [{"charge": -1, "net_spin_μB": 0, "structure_in_HSE06": {"point_group_within_0.04_Å": "3m", "in_words": "One Zn has 1 N at 2.14 Å and 3 P at 2.42 Å, and lies 0.34 Å from a site of Ga, which in the perfect crystal has 4 neighbours at a mean 2.37 Å. One N has 3 Ga at 2.00 Å and 1 Zn at 2.14 Å, and lies on a site of P, which in the perfect crystal has 4 neighbours at a mean 2.37 Å. The host's other largest moves are Ga by 0.33 Å, Ga by 0.33 Å and Ga by 0.33 Å.", "nearest_atoms_Å": ["Zn -0.62 0.62 -0.62", "N 0.62 -0.62 0.62", "Ga -0.60 -1.74 1.74", "Ga 1.74 0.60 1.74", "Ga 1.74 -1.74 -0.60", "P 0.55 2.12 -2.12", "P -2.12 2.12 0.55", "P -2.12 -0.55 -2.12"]}, "Bader_charges_and_volumes_in_HSE06": "Zn +0.82 e and 14.1 Å³; N -1.56 e and 16.1 Å³; the perfect host's Ga +0.97 e and 14.6 Å³; the perfect host's P -0.97 e and 26.2 Å³", "elastic_dipole_eV": {"HSE06": [-12.2, -12.2, -12.2, -0.4, 0.4, -0.4], "DD-r²SCAN": [-12.5, -12.5, -12.5, -0.4, 0.4, -0.4], "r²SCAN": [-12.3, -12.3, -12.3, -0.4, 0.4, -0.4]}, "relaxation_volume_Å3": {"HSE06": -22.3, "DD-r²SCAN": -22.1, "r²SCAN": -22.4}, "relaxation_volume_with_the_Fermi_level_at_the_conduction_band_Å3": {"HSE06": -19.2, "DD-r²SCAN": -19.2, "r²SCAN": -19.4}, "slopes_of_the_formation_energy": {"meV_per_%_of_biaxial_strain": {"(0 0 1), (0 1 0), (1 0 0)": {"HSE06": 140, "DD-r²SCAN": 143, "r²SCAN": 141}}, "meV_per_%_of_strain_under_uniaxial_stress": {"[1 1 0], [1 0 -1], [0 1 1]": {"HSE06": 73, "DD-r²SCAN": 74, "r²SCAN": 73}, "[1 -1 0], [0 1 -1], [1 0 1]": {"HSE06": 64, "DD-r²SCAN": 66, "r²SCAN": 65}}}}], "agreement_of_the_methods": "Each of the defect's volumes and slopes has 3 methods. Of the 5 that aren't close to zero, they agree on every sign, and their range is a median 2% of the largest size.", "series_in_HSE06": {"hydrostatic_pressure": {"volume_change_%": [-1.5, 0.0, 1.5], "pressure_GPa": [1.36, 0.0, -1.27], "band_gap_eV": [2.246, 2.271, 2.295], "charge_-1": {"change_in_formation_energy_meV": [-188, 0, 178], "mean_distance_from_Zn_to_its_1_nearest_N_Å": [2.12, 2.138, 2.154], "mean_distance_from_N_to_its_3_nearest_Ga_Å": [1.99, 1.999, 2.008]}}, "biaxial_strain_on_(0 0 1)_unless_another_is_named": {"strain_%": [-2.0, -1.0, 0.0, 1.0, 2.0], "stress_GPa": [-3.21, -1.55, 0.0, 1.46, 2.82], "volume_change_per_unit_strain": 1.14, "band_gap_eV": [2.047, 2.16, 2.271, 2.114, 1.96], "rise_of_the_valence_top_beyond_its_mean_slope_meV": [82, 39, 0, 71, 138], "what_spin–orbit_coupling_would_add_to_that_rise_meV": [-1, -1, 0, -19, -24], "charge_-1": {"change_in_formation_energy_meV": [-378, -183, 0, 64, 124], "mean_distance_from_Zn_to_its_1_nearest_N_Å": [2.11, 2.124, 2.138, 2.152, 2.167], "mean_distance_from_N_to_its_3_nearest_Ga_Å": [1.986, 1.993, 1.999, 2.006, 2.013]}}, "uniaxial_stress_along_[1 1 0]_unless_another_is_named": {"strain_%": [-1.0, 0.0, 1.0], "stress_GPa": [-1.5, 0.0, 1.44], "volume_change_per_unit_strain": 0.56, "band_gap_eV": [2.176, 2.271, 2.184], "rise_of_the_valence_top_beyond_its_mean_slope_meV": [60, 0, 34], "what_spin–orbit_coupling_would_add_to_that_rise_meV": [-17, 0, -6], "charge_-1": {"direction": ["[1 1 0]", null, "[1 -1 0]"], "change_in_formation_energy_meV": [-135, 0, 28], "mean_distance_from_Zn_to_its_1_nearest_N_Å": [2.133, 2.138, 2.149], "mean_distance_from_N_to_its_3_nearest_Ga_Å": [1.995, 1.999, 2.001]}}}, "run_times": ["HSE06 relaxation and search for lower states of the perfect supercell, in the DFT code (256 atoms): 81 s on one H100.", "HSE06 relaxation and search for lower states, in the DFT code (256 atoms): 82 s on one H100.", "HSE06 relaxations and searches for lower states under strain of the perfect supercell, in the DFT code, 3 runs (256 atoms): 134 to 250 s each on one H200.", "HSE06 relaxations and searches for lower states under strain of the perfect supercell, in the DFT code (256 atoms): 145 s on one H100.", "HSE06 relaxations and searches for lower states under strain, in the DFT code (256 atoms): 618 s on one H100.", "DD-r²SCAN relaxation and search for lower states of the perfect supercell, in the DFT code (256 atoms): 99 s on one H200.", "DD-r²SCAN relaxation and search for lower states, in the DFT code (256 atoms): 114 s on one H100.", "r²SCAN relaxation and search for lower states of the perfect supercell, in the DFT code (256 atoms): 223 s on 32 vCPUs (AMD EPYC).", "r²SCAN relaxation and search for lower states, in the DFT code (256 atoms): 318 s on 32 vCPUs (AMD EPYC 9755)."]}